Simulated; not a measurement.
{"material": "I4₁/amd GdVO₄(100) on F-43m CdTe(110)", "family": "junctions of semiconductors and insulators", "design": {"substrate": "CdTe", "film": "GdVO4", "fit": 1}, "method": "One abrupt interface between two stoichiometric slabs in vacuum, at 0 K, with the film strained to the substrate. Indices are on the axes of each space group's standard setting. Each crystal was relaxed beforehand in r²SCAN+rVV10 in VASP. The learned potential PET-MAD ranked its faces and endings, and with D3 chose the arrangement, and but for magnetic metals and some other magnets set the film's thinning and inner displacements and each slab's far face, which DFT holds as they are. r²SCAN+rVV10 in our DFT code (PAW, 480 eV, dipole correction) relaxed up to 6 Å on each side of the interface, and the same atoms of each slab alone, for up to three pairs of endings. The values are those of the pair with the highest work of separation less the cost of its two cuts, which is the potential's less what the bare slabs gain in DFT. Band edges are those of the unstrained bulk crystals in HSE06, plus any spin–orbit shift from r²SCAN in VASP, lined up by the atoms' potentials in each slab's middle, and followed to the interface along any field there.", "check_against_measurements": {"summary": "The valence offsets were compared with published measurements on 103 pairs, whatever face was measured, and the conduction offsets on 40, many of them derived from measured gaps. They were 0.91 and 0.93 eV off (root mean square). Half of the valence offsets were within 0.38 eV, but 19 missed by over 1 eV, and the worst by 3.9 eV. Sorted afterwards, those with a face that is said to be made neutral by a partly filled plane, or with a warning of a field, did no better than predicting no change, and those with a gap of over 6 eV were about 1.2 eV off. The work and the dipole are unchecked. About a fifth of the library was added after this comparison: most of its magnets, ordered alloys and semimetals, every crystal of over 24 atoms, and those with Pr, Nd or a noble gas.", "properties": {"valence offset": {"bar": "missed, with a mean error in a change of 0.92 eV, against a bar of 0.35 and 1.76 for predicting no change", "least_change_taken_as_resolved": "0.95 eV"}, "conduction offset": {"bar": "missed, with a mean error in a change of 0.70 eV, against a bar of 0.35 and 1.42 for predicting no change", "least_change_taken_as_resolved": "0.95 eV"}}}, "known_limit": "Where our DFT code holds a lanthanide's 4f shell in the core, it uses pslibrary's PAW files with an added f projector. That projector was set by agreement with VASP, so a repeat in VASP isn't wholly independent. Our DFT code often warns that a k-mesh, which is shifted off Γ, lacks the crystal's symmetry. For 107 bulk crystals with that warning, the HSE06 gaps were within 0.1 eV of VASP's. Its effect on the slabs is untested.", "warnings": ["The 4f electrons of Gd are held in the core, as for a trivalent atom, by pslibrary's PAW files with an added f projector that was set by agreement with VASP.", "Nothing tests how far the two crystals would react in time, or whether this interface could be grown. Other faces, endings or oxygen contents can give very different values."], "substrate": {"formula": "CdTe", "space_group": "F-43m", "lattice_lengths_A": [6.527, 6.527, 6.527], "face": "(110)", "cells_in_the_ending": 1, "outer_planes_before_relaxing": "CdTe, CdTe at 2.3 Å", "on_the_relaxed_bare_face": "each element's outermost atom lies at a depth of 0.0 Å for Te and 0.8 Å for Cd", "hse06_gap_eV": 1.29, "r2scan_rvv10_gap_without_spin_orbit_coupling_eV": 1.17, "spin_orbit_coupling_included": true, "bare_ionisation_energy_eV": 5.45, "bare_electron_affinity_eV": 4.16}, "film": {"formula": "GdVO4", "space_group": "I4_1/amd", "lattice_lengths_A": [7.159, 7.159, 6.317], "face": "(100)", "cells_in_the_ending": 1, "outer_planes_before_relaxing": "O₂, Gd₂V₂O₄ at 1.3 Å, O₂ at 2.6 Å", "on_the_relaxed_bare_face": "each element's outermost atom lies at a depth of 0.0 Å for O, 1.2 Å for V and 1.3 Å for Gd", "note": "The lattice lengths are the unstrained crystal's, and the bare levels the strained film's.", "hse06_gap_eV": 4.46, "r2scan_rvv10_gap_without_spin_orbit_coupling_eV": 3.31, "spin_orbit_coupling_included": true, "bare_ionisation_energy_eV": 8.58, "bare_electron_affinity_eV": 4.12}, "fit": "2 cells of GdVO₄(100) on 3 of CdTe(110), with [001] along [001], in 90.4 Å² and 204 atoms; the film is strained by +3.3% and −3.3% in the plane and −0.2% along its normal", "values": {"valence_offset_eV": -3.18, "conduction_offset_eV": -0.01, "work_of_separation_J_per_m2": 0.59, "shortest_distance_across_A": 2.3, "interface_dipole_eV": -0.05, "alignment": "between types I and II, as the two conduction edges are nearly level"}, "standard_errors": {}, "definitions": {"valence_offset_eV": "The film's valence edge less the substrate's.", "conduction_offset_eV": "The film's conduction edge less the substrate's.", "work_of_separation_J_per_m2": "The energy to part the interface into two relaxed slabs, with the film still strained.", "shortest_distance_across_A": "The shortest distance between an atom of the substrate and one of the film.", "interface_dipole_eV": "How far joining raises the film's levels against the substrate's, from where a common vacuum level puts them."}, "search": ["the learned potential PET-MAD, with D3's dispersion, relaxed 32 placings, and has a work of separation of 0.63 J/m² for this one", "CdTe ends, before relaxing and in one cell of its face, in CdTe, CdTe at 2.3 Å", "GdVO₄ ends, before relaxing and in one cell of its face, in O₂, Gd₂V₂O₄ at 1.3 Å, O₂ at 2.6 Å", "the potential has no spin, and was given Y in place of Gd"], "other_endings": [], "bonding": "shortest distance across 2.30 Å (O–Cd, the film's atom first); contacts within 1.17 times their covalent radii and 0.7 Å of both atoms' shortest: O–Cd 3.3 per nm² at 2.30–2.43 Å, Gd–Te 4.4 per nm² at 3.22–3.62 Å", "structure": {"cell_A": [[0.0, 6.527, 0.0], [-13.846, 0.0, 0.0], [0.0, 0.0, 56.0]], "symbols": "Cd Te Cd Te Cd Te Cd Te Cd Te Cd Te Cd Te Cd Te Cd Te Cd Te Cd Te Cd Te Cd Te Cd Te Cd Te Cd Te Cd Te Cd Te Cd Te Cd Te Cd Te Cd Te Cd Te Cd Te Cd Te Cd Te Cd Te Cd Te Cd Te Cd Te O O Gd Gd V V O O O O O O O O Gd Gd V V O O O O O O O O Gd Gd V V O O O O O O O O Gd Gd V V O O O O O O O O Gd Gd V V O O O O O O O O Gd Gd V V O O O O O O O O Gd Gd V V O O O O O O O O Gd Gd V V O O O O O O O O Gd Gd V V O O O O O O O O Gd Gd V V O O O O O O O O Gd Gd V V O O O O O O O O Gd Gd V V O O O O O O", "substrate_atoms": 60, "positions_from_the_learned_potential_A": [[-6.93, 3.73, 7.33], [-9.23, 5.04, 6.53], [-9.23, 6.46, 8.95], [-6.93, 1.58, 9.07], [-6.92, 3.26, 11.34], [-9.23, 4.9, 11.34], [-9.23, 6.53, 13.64], [-6.92, 1.63, 13.64], [-6.92, 3.26, 15.95], [-9.23, 4.9, 15.95], [-9.23, 0.0, 18.26], [-6.92, 1.63, 18.26], [-6.92, 3.26, 20.57], [-9.23, 4.9, 20.57], [-9.23, 0.0, 22.88], [-6.92, 1.63, 22.88], [-6.95, 3.26, 25.2], [-9.26, 4.87, 25.15], [-9.24, 0.2, 27.21], [-6.87, 1.78, 27.55], [-2.31, 3.73, 7.33], [-4.62, 5.04, 6.53], [-4.62, 6.46, 8.95], [-2.31, 1.58, 9.07], [-2.31, 3.26, 11.34], [-4.62, 4.9, 11.34], [-4.62, 6.53, 13.64], [-2.31, 1.63, 13.64], [-2.31, 3.26, 15.95], [-4.62, 4.9, 15.95], [-4.62, 0.0, 18.26], [-2.31, 1.63, 18.26], [-2.31, 3.26, 20.57], [-4.62, 4.9, 20.57], [-4.62, 0.0, 22.88], [-2.31, 1.63, 22.88], [-2.28, 3.24, 25.23], [-4.62, 4.83, 25.11], [-4.65, 0.04, 27.29], [-2.27, 1.55, 27.42], [-11.54, 3.73, 7.33], [-0.0, 5.04, 6.53], [-0.0, 6.46, 8.95], [-11.54, 1.58, 9.07], [-11.54, 3.26, 11.34], [0.0, 4.9, 11.34], [-13.85, 6.53, 13.64], [-11.54, 1.63, 13.64], [-11.54, 3.26, 15.95], [-13.85, 4.9, 15.95], [0.0, 0.0, 18.26], [-11.54, 1.63, 18.26], [-11.54, 3.26, 20.57], [0.0, 4.9, 20.57], [0.0, 0.0, 22.88], [-11.54, 1.63, 22.88], [-11.59, 3.25, 25.2], [-0.01, 4.89, 25.18], [-13.79, 6.36, 27.58], [-11.6, 1.7, 27.49], [-8.68, 1.78, 49.47], [-12.13, 2.45, 49.47], [-12.13, 4.51, 48.15], [-8.67, 6.24, 48.15], [-8.67, 2.93, 48.29], [-12.13, 1.31, 48.28], [-9.95, 4.1, 48.35], [-10.85, 0.13, 48.34], [-7.39, 4.11, 48.37], [-6.49, 0.13, 48.36], [-12.14, 2.41, 46.92], [-8.66, 1.83, 46.92], [-12.14, 5.07, 46.0], [-8.67, 5.7, 46.0], [-8.67, 1.34, 44.71], [-12.13, 2.9, 44.71], [-12.13, 6.18, 44.7], [-8.68, 4.59, 44.7], [-6.5, 0.77, 44.67], [-7.38, 3.46, 44.68], [-10.85, 0.79, 44.7], [-9.96, 3.45, 44.7], [-8.7, 5.69, 43.4], [-5.18, 5.08, 43.4], [-8.65, 1.82, 42.46], [-12.15, 2.42, 42.46], [-12.14, 4.6, 41.14], [-8.67, 6.17, 41.14], [-8.67, 2.91, 41.14], [-12.14, 1.33, 41.14], [-9.97, 4.03, 41.14], [-10.84, 0.21, 41.14], [-7.4, 4.07, 41.14], [-6.48, 0.17, 41.15], [-12.16, 2.42, 39.83], [-8.64, 1.82, 39.83], [-12.11, 5.09, 38.88], [-8.69, 5.69, 38.88], [-8.68, 1.33, 37.57], [-12.13, 2.91, 37.57], [-12.13, 6.18, 37.57], [-8.68, 4.59, 37.57], [-6.51, 0.77, 37.56], [-7.37, 3.48, 37.57], [-10.86, 0.81, 37.57], [-9.94, 3.43, 37.57], [-8.7, 5.69, 36.26], [-5.18, 5.08, 36.25], [-8.65, 1.82, 35.31], [-12.15, 2.42, 35.31], [-12.13, 4.59, 34.04], [-8.68, 6.17, 34.04], [-8.67, 2.93, 34.02], [-12.13, 1.32, 34.01], [-9.96, 4.05, 34.03], [-10.85, 0.19, 34.02], [-7.39, 4.07, 34.01], [-6.5, 0.19, 33.99], [-12.11, 2.43, 32.7], [-8.68, 1.82, 32.71], [-12.13, 5.03, 31.78], [-8.71, 5.69, 31.79], [-8.67, 1.33, 30.58], [-12.12, 2.93, 30.53], [-12.14, 6.19, 30.51], [-8.68, 4.61, 30.46], [-6.5, 0.81, 30.63], [-7.37, 3.5, 30.5], [-10.82, 0.78, 30.53], [-9.94, 3.42, 30.4], [-8.7, 5.73, 29.19], [-5.18, 5.26, 29.16], [-1.76, 1.78, 49.47], [-5.2, 2.45, 49.47], [-5.21, 4.51, 48.15], [-1.75, 6.24, 48.15], [-1.75, 2.93, 48.29], [-5.21, 1.31, 48.28], [-3.03, 4.1, 48.35], [-3.93, 0.13, 48.34], [-0.47, 4.11, 48.37], [-13.41, 0.13, 48.36], [-5.22, 2.41, 46.92], [-1.74, 1.83, 46.92], [-5.22, 5.07, 46.0], [-1.74, 5.7, 46.0], [-1.75, 1.34, 44.71], [-5.21, 2.9, 44.71], [-5.21, 6.18, 44.7], [-1.75, 4.59, 44.7], [-13.42, 0.77, 44.67], [-0.46, 3.46, 44.68], [-3.93, 0.79, 44.7], [-3.04, 3.45, 44.7], [-1.78, 5.69, 43.4], [-12.1, 5.08, 43.4], [-1.73, 1.82, 42.46], [-5.23, 2.42, 42.46], [-5.22, 4.6, 41.14], [-1.74, 6.17, 41.14], [-1.75, 2.91, 41.14], [-5.21, 1.33, 41.14], [-3.05, 4.03, 41.14], [-3.91, 0.21, 41.14], [-0.48, 4.07, 41.14], [-13.41, 0.17, 41.15], [-5.24, 2.42, 39.83], [-1.72, 1.82, 39.83], [-5.19, 5.09, 38.88], [-1.77, 5.69, 38.88], [-1.76, 1.33, 37.57], [-5.21, 2.91, 37.57], [-5.21, 6.18, 37.57], [-1.75, 4.59, 37.57], [-13.43, 0.77, 37.56], [-0.45, 3.48, 37.57], [-3.94, 0.81, 37.57], [-3.02, 3.43, 37.57], [-1.78, 5.69, 36.26], [-12.1, 5.08, 36.25], [-1.73, 1.82, 35.31], [-5.23, 2.42, 35.31], [-5.21, 4.59, 34.05], [-1.75, 6.17, 34.03], [-1.75, 2.93, 34.02], [-5.21, 1.32, 34.01], [-3.03, 4.06, 34.03], [-3.93, 0.2, 34.01], [-0.47, 4.06, 34.0], [-13.42, 0.19, 33.99], [-5.2, 2.45, 32.71], [-1.78, 1.82, 32.71], [-5.16, 5.03, 31.78], [-1.76, 5.7, 31.76], [-1.75, 1.31, 30.56], [-5.21, 2.96, 30.56], [-5.2, 6.22, 30.54], [-1.71, 4.56, 30.47], [-13.41, 0.83, 30.49], [-0.46, 3.37, 30.5], [-3.94, 0.87, 30.49], [-3.05, 3.47, 30.4], [-1.54, 5.61, 29.17], [-12.25, 5.17, 29.18]], "relaxed_positions_A": [[-6.93, 3.73, 7.33], [-9.23, 5.04, 6.53], [-9.23, 6.46, 8.95], [-6.93, 1.58, 9.07], [-6.92, 3.26, 11.34], [-9.23, 4.9, 11.34], [-9.23, 6.53, 13.64], [-6.92, 1.63, 13.64], [-6.92, 3.26, 15.95], [-9.23, 4.9, 15.95], [-9.23, 0.0, 18.26], [-6.92, 1.63, 18.26], [-6.92, 3.26, 20.57], [-9.23, 4.9, 20.57], [-9.23, 0.0, 22.88], [-6.92, 1.63, 22.88], [-6.95, 3.24, 25.19], [-9.26, 4.86, 25.15], [-9.24, 0.17, 27.22], [-6.9, 1.8, 27.58], [-2.31, 3.73, 7.33], [-4.62, 5.04, 6.53], [-4.62, 6.46, 8.95], [-2.31, 1.58, 9.07], [-2.31, 3.26, 11.34], [-4.62, 4.9, 11.34], [-4.62, 6.53, 13.64], [-2.31, 1.63, 13.64], [-2.31, 3.26, 15.95], [-4.62, 4.9, 15.95], [-4.62, 0.0, 18.26], [-2.31, 1.63, 18.26], [-2.31, 3.26, 20.57], [-4.62, 4.9, 20.57], [-4.62, 0.0, 22.88], [-2.31, 1.63, 22.88], [-2.3, 3.26, 25.17], [-4.64, 4.84, 25.13], [-4.69, 0.04, 27.3], [-2.37, 1.66, 27.45], [-11.54, 3.73, 7.33], [-0.0, 5.04, 6.53], [-0.0, 6.46, 8.95], [-11.54, 1.58, 9.07], [-11.54, 3.26, 11.34], [0.0, 4.9, 11.34], [-13.85, 6.53, 13.64], [-11.54, 1.63, 13.64], [-11.54, 3.26, 15.95], [-13.85, 4.9, 15.95], [0.0, 0.0, 18.26], [-11.54, 1.63, 18.26], [-11.54, 3.26, 20.57], [0.0, 4.9, 20.57], [0.0, 0.0, 22.88], [-11.54, 1.63, 22.88], [-11.59, 3.23, 25.2], [-0.01, 4.88, 25.18], [-13.91, 6.49, 27.47], [-11.6, 1.69, 27.51], [-8.67, 1.79, 49.57], [-12.12, 2.45, 49.57], [-12.13, 4.52, 48.24], [-8.66, 6.25, 48.25], [-8.66, 2.93, 48.38], [-12.12, 1.31, 48.38], [-9.94, 4.11, 48.45], [-10.84, 0.13, 48.44], [-7.38, 4.11, 48.46], [-6.48, 0.14, 48.46], [-12.13, 2.41, 47.01], [-8.65, 1.84, 47.01], [-12.13, 5.07, 46.1], [-8.66, 5.71, 46.1], [-8.66, 1.34, 44.81], [-12.13, 2.9, 44.81], [-12.12, 6.19, 44.79], [-8.67, 4.59, 44.79], [-6.49, 0.78, 44.77], [-7.38, 3.47, 44.77], [-10.84, 0.79, 44.79], [-9.95, 3.46, 44.8], [-8.69, 5.69, 43.5], [-5.17, 5.08, 43.5], [-8.64, 1.83, 42.55], [-12.15, 2.42, 42.55], [-12.13, 4.6, 41.24], [-8.66, 6.17, 41.24], [-8.66, 2.92, 41.24], [-12.13, 1.33, 41.24], [-9.96, 4.03, 41.23], [-10.83, 0.22, 41.24], [-7.39, 4.08, 41.24], [-6.48, 0.17, 41.24], [-12.15, 2.43, 39.93], [-8.63, 1.82, 39.92], [-12.1, 5.09, 38.98], [-8.68, 5.69, 38.98], [-8.67, 1.33, 37.67], [-12.12, 2.91, 37.67], [-12.12, 6.18, 37.66], [-8.67, 4.59, 37.67], [-6.5, 0.77, 37.66], [-7.37, 3.48, 37.66], [-10.85, 0.81, 37.67], [-9.94, 3.44, 37.67], [-8.69, 5.69, 36.35], [-5.17, 5.08, 36.35], [-8.64, 1.83, 35.41], [-12.15, 2.42, 35.41], [-12.13, 4.6, 34.09], [-8.67, 6.17, 34.09], [-8.66, 2.92, 34.1], [-12.13, 1.34, 34.09], [-9.94, 4.04, 34.11], [-10.84, 0.21, 34.11], [-7.38, 4.05, 34.1], [-6.48, 0.21, 34.07], [-12.11, 2.43, 32.78], [-8.66, 1.82, 32.79], [-12.13, 5.04, 31.85], [-8.7, 5.69, 31.85], [-8.65, 1.35, 30.58], [-12.1, 2.93, 30.54], [-12.11, 6.17, 30.55], [-8.67, 4.63, 30.51], [-6.48, 0.8, 30.71], [-7.35, 3.53, 30.57], [-10.81, 0.77, 30.61], [-9.91, 3.44, 30.45], [-8.67, 5.76, 29.24], [-5.18, 5.25, 29.2], [-1.75, 1.79, 49.57], [-5.2, 2.45, 49.57], [-5.2, 4.52, 48.24], [-1.74, 6.25, 48.25], [-1.74, 2.93, 48.38], [-5.2, 1.31, 48.38], [-3.02, 4.11, 48.45], [-3.92, 0.13, 48.44], [-0.46, 4.11, 48.46], [-13.4, 0.14, 48.46], [-5.21, 2.41, 47.01], [-1.73, 1.84, 47.01], [-5.21, 5.07, 46.1], [-1.73, 5.71, 46.1], [-1.74, 1.34, 44.81], [-5.2, 2.9, 44.81], [-5.2, 6.19, 44.79], [-1.74, 4.59, 44.79], [-13.41, 0.78, 44.77], [-0.45, 3.47, 44.77], [-3.92, 0.79, 44.79], [-3.03, 3.46, 44.8], [-1.77, 5.69, 43.5], [-12.09, 5.08, 43.5], [-1.72, 1.83, 42.55], [-5.22, 2.42, 42.55], [-5.21, 4.6, 41.24], [-1.74, 6.17, 41.24], [-1.74, 2.92, 41.24], [-5.21, 1.33, 41.24], [-3.04, 4.03, 41.23], [-3.9, 0.22, 41.24], [-0.47, 4.08, 41.24], [-13.4, 0.17, 41.24], [-5.23, 2.43, 39.93], [-1.71, 1.82, 39.92], [-5.18, 5.09, 38.98], [-1.76, 5.69, 38.98], [-1.75, 1.33, 37.67], [-5.2, 2.91, 37.67], [-5.2, 6.18, 37.66], [-1.74, 4.59, 37.67], [-13.42, 0.77, 37.66], [-0.44, 3.48, 37.66], [-3.93, 0.81, 37.67], [-3.01, 3.44, 37.67], [-1.77, 5.69, 36.35], [-12.09, 5.08, 36.35], [-1.72, 1.83, 35.41], [-5.22, 2.42, 35.41], [-5.2, 4.61, 34.09], [-1.74, 6.17, 34.08], [-1.74, 2.92, 34.1], [-5.21, 1.34, 34.09], [-3.02, 4.05, 34.12], [-3.92, 0.22, 34.1], [-0.46, 4.05, 34.09], [-13.41, 0.2, 34.08], [-5.19, 2.45, 32.78], [-1.77, 1.82, 32.8], [-5.13, 5.03, 31.83], [-1.74, 5.71, 31.82], [-1.72, 1.33, 30.58], [-5.19, 2.94, 30.56], [-5.18, 6.21, 30.59], [-1.69, 4.59, 30.5], [-13.39, 0.82, 30.51], [-0.45, 3.39, 30.55], [-3.92, 0.85, 30.53], [-3.02, 3.5, 30.47], [-1.54, 5.65, 29.21], [-12.16, 5.13, 29.25]], "largest_force_eV_per_A": 0.051}, "run_times": ["structure search with the learned potential PET-MAD and D3 (204 atoms): 282 s on 16 vCPUs (Intel Xeon).", "r²SCAN+rVV10 potentials and edges of a bulk crystal in our DFT code (2 atoms): 4 s on 16 vCPUs (AMD EPYC).", "HSE06 band edges of a bulk crystal in our DFT code (2 atoms): 9 s on 16 vCPUs (AMD EPYC).", "r²SCAN+rVV10 potentials and edges of a bulk crystal in our DFT code (12 atoms): 6 s on 16 vCPUs (AMD EPYC).", "HSE06 band edges of a bulk crystal in our DFT code (12 atoms): 31 s on 16 vCPUs (AMD EPYC).", "r²SCAN+rVV10 relaxation of a slab in our DFT code, 3 runs (204 atoms): 3,721 to 7,685 s each on 60 vCPUs (AMD EPYC, Intel Xeon).", "r²SCAN+rVV10 single point of a slab in our DFT code (204 atoms): 1,733 s on 60 vCPUs (AMD EPYC).", "r²SCAN+rVV10 relaxation of a slab in our DFT code (60 atoms): 41 s on 16 vCPUs (AMD EPYC).", "r²SCAN+rVV10 single point of a slab in our DFT code (60 atoms): 118 s on 16 vCPUs (Intel Xeon).", "r²SCAN+rVV10 relaxation of a slab in our DFT code (144 atoms): 1,117 s on 16 vCPUs (AMD EPYC).", "r²SCAN+rVV10 single point of a slab in our DFT code (144 atoms): 304 s on 16 vCPUs (AMD EPYC)."]}